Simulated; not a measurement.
{"series": "Pairs of Si on a site of Ge with a defect on a site of Ge in rutile GeO2, at the charge +1", "what_changes": "the partner", "about": "These values are gathered from the members' own records, and the series may have further members that aren't given here. A pair of members is compared in the methods that have both. The methods disagree on it if two put it in opposite orders, each by more than any stated margin, and it's otherwise too close to tell if one is within that margin. Signs are counted likewise. A percentage is null where the mean size is within the margin. Agreement between methods doesn't show that they're right.", "quantities": [{"quantity": "the relaxation volume with the Fermi level tied to the conduction band's edge, in Å³", "methods_and_checks": ["Plane-wave PAW DFT, from supercells' stresses, with each method on its own lattice. Against measurements, and as a share of their mean size, HSE06 missed the volumes of 12 dopants in Si, Ge, GaAs and diamond by 20% on average, the pressure shifts of 16 levels in Si, Ge, GaAs and InP by 19%, and the traceless dipoles of 6 defects in Si and diamond by 26%, with every clear sign right. Most of those levels' shifts are largely the band's own. No other host was checked, and so no oxide or nitride."], "members": [{"member": "As on a site of Ge", "HSE06": 3.2, "DD-r²SCAN": 3.2, "r²SCAN": 3.1}, {"member": "Ga on a site of Ge", "HSE06": 9.3, "DD-r²SCAN": 9.5, "HSEsol": 8.8}], "agreement": {"margin": 0.7, "all methods": {"on_each_member's_sign": {"agree": 2, "disagree": 0}, "on_each_pair's_order": {"agree": 1, "disagree": 0}}, "DD-r²SCAN against HSE06": {"on_each_member's_sign": {"agree": 2, "disagree": 0}, "on_each_pair's_order": {"agree": 1, "disagree": 0}, "mean_difference": 0.1, "mean_absolute_difference_as_percent_of_the_mean_size": 1.6, "mean_absolute_difference_in_changes_between_members_as_percent_of_their_mean_size": 3.3}}}]}